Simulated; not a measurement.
{"formula": "Zr2Ir3Ga9", "space_group": "Cmcm", "property": "Bader charges", "method": {"name": "r²SCAN, with Bader's analysis of the density", "program": "our DFT code", "known_error": "In our tests on over 100 crystals, our DFT code's and VASP's mean charges of an element differed by 0.01 e in the median, and by about 0.3 e at most, in perchlorates, where our DFT code's match a calculation with all the electrons."}, "notes": ["Sites are numbered by element in the order of the structure's list, and are given only where an element's atoms differ by 0.05 e or more.", "A Bader charge is not an oxidation state: in a salt it's usually smaller, and in an alloy it also counts how the atoms share the space.", "Our own script averages the atoms' charges, and gives any maximum of the density on a bond between two like atoms of a non-metal or metalloid to those atoms.", "Electrons between the atoms, as in an electride, count as an atom's unless the density has a maximum there.", "The values leave out spin–orbit coupling."], "values": {"mean_charges_e": {"Zr": 1.52, "Ir": -1.57, "Ga": 0.19}, "charges_of_unlike_sites_e": {"Ga1": 0.12, "Ga2": 0.24, "Ga3": 0.14, "Ga4": 0.19}, "mean_basin_volumes_Å3": {"Zr": 15.1, "Ir": 21.7, "Ga": 14.0}}, "structure": {"cell": {"a": 12.885, "b": 7.438, "c": 9.235}, "sites": [["Zr", "8g", 0.1633, 0.1671, 0.25], ["Ir", "4a", 0, 0, 0], ["Ir", "8e", 0.3278, 0, 0], ["Ga", "4c", 0, 0.8731, 0.25], ["Ga", "8f", 0, 0.3318, 0.0735], ["Ga", "8g", 0.1065, 0.5577, 0.25], ["Ga", "16h", 0.1681, 0.1658, 0.5803]], "relaxed_in": "r²SCAN", "starting_structure": "a guess, made by putting other elements into another crystal's structure, and relaxing or resizing it with learned potentials"}, "ground_state": {"method": "r²SCAN", "program": "our DFT code", "energy_above_hull_meV_per_atom": 0, "magnetic_order": "none"}, "run_times": {"this_property": ["Our DFT code, r²SCAN single point with Bader charges (28 atoms, 240 k-points): 67 s on 16 vCPUs (Intel Xeon)."]}}